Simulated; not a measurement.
{"material": "P4₂/mnm SnO₂(100) on P6₃mc AlN(10-10)", "family": "junctions of semiconductors and insulators", "design": {"substrate": "AlN", "film": "SnO2", "fit": 1}, "method": "One abrupt interface between two stoichiometric slabs in vacuum, at 0 K, with the film strained to the substrate. Indices are on the axes of each space group's standard setting. Each crystal was relaxed beforehand in r²SCAN+rVV10 in VASP. The learned potential PET-MAD ranked its faces and endings, and with D3 chose the arrangement, and but for magnetic metals and some other magnets set the film's thinning and inner displacements and each slab's far face, which DFT holds as they are. r²SCAN+rVV10 in our DFT code (PAW, 480 eV, dipole correction) relaxed up to 6 Å on each side of the interface, and the same atoms of each slab alone, for up to three pairs of endings. The values are those of the pair with the highest work of separation less the cost of its two cuts, which is the potential's less what the bare slabs gain in DFT. Band edges are those of the unstrained bulk crystals in HSE06, plus any spin–orbit shift from r²SCAN in VASP, lined up by the atoms' potentials in each slab's middle, and followed to the interface along any field there.", "check_against_measurements": {"summary": "The valence offsets were compared with published measurements on 103 pairs, whatever face was measured, and the conduction offsets on 40, many of them derived from measured gaps. They were 0.91 and 0.93 eV off (root mean square). Half of the valence offsets were within 0.38 eV, but 19 missed by over 1 eV, and the worst by 3.9 eV. Sorted afterwards, those with a face that is said to be made neutral by a partly filled plane, or with a warning of a field, did no better than predicting no change, and those with a gap of over 6 eV were about 1.2 eV off. The work and the dipole are unchecked. About a fifth of the library was added after this comparison: most of its magnets, ordered alloys and semimetals, every crystal of over 24 atoms, and those with Pr, Nd or a noble gas.", "properties": {"valence offset": {"bar": "missed, with a mean error in a change of 0.92 eV, against a bar of 0.35 and 1.76 for predicting no change", "least_change_taken_as_resolved": "0.95 eV"}, "conduction offset": {"bar": "missed, with a mean error in a change of 0.70 eV, against a bar of 0.35 and 1.42 for predicting no change", "least_change_taken_as_resolved": "0.95 eV"}}}, "warnings": ["Nothing tests how far the two crystals would react in time, or whether this interface could be grown. Other faces, endings or oxygen contents can give very different values."], "substrate": {"formula": "AlN", "space_group": "P6_3mc", "lattice_lengths_A": [3.102, 3.102, 4.972], "face": "(10-10)", "cells_in_the_ending": 1, "outer_planes_before_relaxing": "AlN, AlN at 0.9 Å, AlN at 2.7 Å", "on_the_relaxed_bare_face": "each element's outermost atom lies at a depth of 0.0 Å for N and 0.2 Å for Al", "hse06_gap_eV": 5.64, "r2scan_rvv10_gap_without_spin_orbit_coupling_eV": 4.88, "spin_orbit_coupling_included": false, "bare_ionisation_energy_eV": 6.85, "bare_electron_affinity_eV": 1.21}, "film": {"formula": "SnO2", "space_group": "P4_2/mnm", "lattice_lengths_A": [4.752, 4.752, 3.205], "face": "(100)", "cells_in_the_ending": 1, "outer_planes_before_relaxing": "O, Sn at 0.9 Å, O at 1.8 Å, O at 2.4 Å", "on_the_relaxed_bare_face": "each element's outermost atom lies at a depth of 0.0 Å for O and 1.1 Å for Sn", "note": "The lattice lengths are the unstrained crystal's, and the bare levels the strained film's.", "hse06_gap_eV": 2.85, "r2scan_rvv10_gap_without_spin_orbit_coupling_eV": 1.75, "spin_orbit_coupling_included": true, "bare_ionisation_energy_eV": 9.56, "bare_electron_affinity_eV": 6.7}, "fit": "1 cell of SnO₂(100) on 1 of AlN(10-10), with [001] along [1-210], in 15.4 Å² and 52 atoms; the film is strained by +4.6% and −3.2% in the plane and −1.4% along its normal", "values": {"valence_offset_eV": -0.58, "conduction_offset_eV": -3.37, "work_of_separation_J_per_m2": 2.76, "shortest_distance_across_A": 1.82, "interface_dipole_eV": 2.12, "alignment": "staggered (type II), with the lower conduction edge in SnO₂ and the higher valence edge in AlN"}, "standard_errors": {}, "definitions": {"valence_offset_eV": "The film's valence edge less the substrate's.", "conduction_offset_eV": "The film's conduction edge less the substrate's.", "work_of_separation_J_per_m2": "The energy to part the interface into two relaxed slabs, with the film still strained.", "shortest_distance_across_A": "The shortest distance between an atom of the substrate and one of the film.", "interface_dipole_eV": "How far joining raises the film's levels against the substrate's, from where a common vacuum level puts them."}, "search": ["the learned potential PET-MAD, with D3's dispersion, relaxed 32 placings, and has a work of separation of 2.73 J/m² for this one", "AlN ends, before relaxing and in one cell of its face, in AlN, AlN at 0.9 Å, AlN at 2.7 Å", "SnO₂ ends, before relaxing and in one cell of its face, in O, Sn at 0.9 Å, O at 1.8 Å, O at 2.4 Å"], "other_endings": [], "bonding": "shortest distance across 1.82 Å (O–Al, the film's atom first); contacts within 1.17 times their covalent radii and 0.7 Å of both atoms' shortest: O–Al 6.5 per nm² at 1.82 Å, Sn–N 6.5 per nm² at 2.27 Å", "structure": {"cell_A": [[3.102, 0.0, 0.0], [0.0, 4.972, 0.0], [0.0, 0.0, 50.4]], "symbols": "Al N Al N Al N Al N Al N Al N Al N Al N Al N Al N Al N Al N Al N Al N O Sn O O Sn O O Sn O O Sn O O Sn O O Sn O O Sn O O Sn O", "substrate_atoms": 28, "positions_from_the_learned_potential_A": [[3.1, 4.84, 7.1], [3.1, 3.09, 6.9], [1.55, 2.5, 7.67], [1.55, 0.6, 7.73], [1.55, 4.95, 9.58], [1.55, 3.06, 9.54], [3.1, 2.49, 10.42], [3.1, 0.59, 10.43], [3.1, 4.96, 12.22], [3.1, 3.07, 12.22], [1.55, 2.48, 13.12], [1.55, 0.58, 13.12], [1.55, 4.96, 14.91], [1.55, 3.07, 14.91], [0.0, 2.48, 15.8], [0.0, 0.58, 15.8], [3.1, 4.96, 17.6], [3.1, 3.07, 17.6], [1.55, 2.48, 18.49], [1.55, 0.58, 18.49], [1.57, 4.97, 20.29], [1.53, 3.07, 20.26], [3.07, 2.48, 21.15], [0.03, 0.59, 21.2], [0.08, 0.01, 23.02], [2.99, 3.09, 22.9], [1.42, 2.51, 23.84], [1.69, 0.64, 23.96], [2.23, 1.59, 43.5], [0.68, 2.15, 42.41], [2.23, 3.24, 41.52], [0.68, 0.67, 41.0], [2.23, 4.69, 40.05], [0.68, 3.77, 39.09], [2.23, 1.29, 38.68], [0.68, 2.2, 37.71], [2.23, 3.1, 36.73], [0.68, 0.62, 36.35], [2.23, 4.69, 35.37], [0.68, 3.79, 34.39], [2.23, 1.3, 34.01], [0.68, 2.2, 33.03], [2.23, 3.1, 32.04], [0.68, 0.62, 31.67], [2.23, 4.69, 30.68], [0.68, 3.75, 29.75], [2.22, 1.23, 29.23], [0.68, 2.23, 28.33], [2.24, 3.23, 27.48], [0.63, 0.74, 26.8], [2.19, 4.67, 25.96], [0.78, 3.38, 25.3]], "relaxed_positions_A": [[3.1, 4.84, 7.1], [3.1, 3.09, 6.9], [1.55, 2.5, 7.67], [1.55, 0.6, 7.73], [1.55, 4.95, 9.58], [1.55, 3.06, 9.54], [3.1, 2.49, 10.42], [3.1, 0.59, 10.43], [3.1, 4.96, 12.22], [3.1, 3.07, 12.22], [1.55, 2.48, 13.12], [1.55, 0.58, 13.12], [1.55, 4.96, 14.91], [1.55, 3.07, 14.91], [0.0, 2.48, 15.8], [0.0, 0.58, 15.8], [3.1, 4.96, 17.6], [3.1, 3.07, 17.6], [1.55, 2.48, 18.49], [1.55, 0.58, 18.49], [1.57, 4.97, 20.29], [1.53, 3.07, 20.27], [3.07, 2.48, 21.16], [0.03, 0.59, 21.21], [0.07, 0.0, 23.02], [2.98, 3.08, 22.92], [1.41, 2.5, 23.85], [1.68, 0.63, 23.98], [2.24, 1.57, 43.51], [0.69, 2.14, 42.42], [2.24, 3.23, 41.52], [0.69, 0.66, 41.01], [2.24, 4.68, 40.06], [0.69, 3.75, 39.1], [2.24, 1.28, 38.69], [0.69, 2.19, 37.72], [2.24, 3.09, 36.74], [0.69, 0.6, 36.36], [2.24, 4.68, 35.38], [0.69, 3.78, 34.4], [2.24, 1.29, 34.02], [0.69, 2.19, 33.03], [2.24, 3.09, 32.05], [0.69, 0.6, 31.68], [2.24, 4.68, 30.69], [0.69, 3.73, 29.77], [2.24, 1.22, 29.25], [0.69, 2.21, 28.34], [2.25, 3.22, 27.51], [0.65, 0.72, 26.82], [2.22, 4.65, 25.97], [0.79, 3.37, 25.33]], "largest_force_eV_per_A": 0.065}, "run_times": ["structure search with the learned potential PET-MAD and D3 (52 atoms): 92 s on 16 vCPUs (Intel Xeon).", "r²SCAN+rVV10 potentials and edges of a bulk crystal in our DFT code, 2 runs (4 to 6 atoms): 4 to 6 s each on 16 vCPUs (AMD EPYC, Intel Xeon).", "HSE06 band edges of a bulk crystal in our DFT code, 2 runs (4 to 6 atoms): 5 to 8 s each on 16 vCPUs (AMD EPYC, Intel Xeon).", "r²SCAN+rVV10 relaxation of a slab in our DFT code, 3 runs (24 to 52 atoms): 20 to 95 s each on 16 vCPUs (AMD EPYC).", "r²SCAN+rVV10 single point of a slab in our DFT code, 3 runs (24 to 52 atoms): 8 to 26 s each on 16 vCPUs (AMD EPYC)."]}